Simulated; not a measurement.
{"property": "local vibrational modes of a defect", "host": "4H-SiC", "formula": "SiC", "defect": "Be on a site of C", "symbol": "Be_C", "charge": "-1", "space_group_of_the_host": "P6_3mc", "series": ["Local modes of an atom on a site of C in 4H-SiC", "Local modes of Be_C in 4H-SiC, by charge", "Local modes of Be_C(-1) across hosts"], "method": "Every value is calculated by DFT, and not measured, in the plane-wave PAW program VASP 6.6.1, and is in the meta-GGA r²SCAN unless it's under another method's name. The cell has 96 sites, on the lattice of r²SCAN in our DFT code, with one mean-value k-point, a cutoff of 500 eV and the PAW files Be, C_GW_new and Si. Its charge has a uniform background, and its forces no correction for that. Each run began with a rough one in PBEsol, from neutral atoms, whose mismatch in charge can set off a BRMIX warning there. The form and spin that it starts from were the lowest at this charge in HSE06, in a search of many sites, shapes and spins in our DFT code, in which this charge is stable for some Fermi levels. That leaves out states whose carrier spreads into the host's bands. Such a search misses a lower form in about 4% of cases. r²SCAN relaxed that start, and moved the light atom (Be#1) by ±0.02 Å along three axes. The other force constants began as the perfect supercell's in r²SCAN, with guessed springs for new bonds. Those that a local mode needs were then calculated, by further moves along it, until at least 95% of it lay along calculated moves. That analysis is by our own code. To compare methods, the screened hybrid HSE06 and the GGAs PBEsol and RPBE were each set to relax the defect in that cell, and to move it there along the highest of those modes, up to three (only the highest of a degenerate set), allowing for a small change in their shape. All keep that one lattice. Each method's own would change its values. There is no dispersion term, spin–orbit coupling, temperature or zero-point expansion of the lattice.", "lab_check": "For modes of heavier atoms, r²SCAN passed a check against 45 measured lines in semiconductors, with none in an oxide. It found no mode for one. Its harmonic values of the rest were 2.0% off on average and 9% at worst, and its changes between defects in one host were 8% off, with the right sign in 269 of the 270 that were over 3%. HSE06 was about 2% off, and PBEsol and RPBE 3 to 4% too low. Over both H and heavier atoms, 45 isotope shifts were 4.6% off. Most of the measured lines were read in abstracts, reviews and tables, and no mode in a gap of the host's bands was among them.", "known_error": "In 95 defects in oxides, nitrides and other crystals with wide gaps, a cell of about twice this size changed local modes by 0.5% on average and 2.6% at most, but for one that relaxed otherwise. A 2×2×2 k-mesh changed those of about 120 defects by 0.2% on average and 3% at most. Harder PAW files at 950 eV changed 115 defects' modes by 0.5% on average and 7% at most. Moving every atom changed three defects' by at most 0.2%. A mode near a band's edge can count as local in one cell and not in another, and one can be missed if it's weakly localised, above all in a gap, or if it lies mostly on a displaced neighbour. Under 1,000 cm⁻¹ HSE06's values, which come from its forces, are now and then rough. ", "definitions": "A local mode here lies outside the perfect crystal's phonon bands (over 1% above their top, or in a gap and 2.5% clear of them), and has at least 30% of its kinetic energy on the light atoms and their neighbours. The defect's other atoms may have modes of their own, which are given apart, and only where they were calculated and lie over 2% above the bands. The point group is that of the atoms within about 3 Å of the defect, to 0.05 Å. Modes that it makes degenerate are given as one, at their mean, since the cell's shape and its k-points can split them, and can lower the point group too. Wavenumbers are harmonic unless they're called anharmonic, and are for each element's commonest isotope. Whether a mode shows in infrared absorption or Raman scattering isn't calculated. A light atom's force constants and own wavenumbers are with every other atom held, along its three principal axes, and aren't lines of a spectrum. Its quartiles are those of the wavenumbers among which its kinetic energy along that axis is shared once all atoms move. Inside the host's bands these are rough, since they rest mostly on the perfect crystal's force constants, and are no sharp lines. A small v is a vacancy.", "notes": ["HSE06 has no value for a mode that may mix strongly with others in that method, or that it found unstable."], "structure_in_r²SCAN": {"shape": "One Be lies on a 4-fold site of C, with 4 Si at 1.97 to 2.01 Å.", "point_group": "C1, but within 0.15 Å of C3v", "atoms_Å": {"Be#1": "0.000 0.000 0.000", "Si#2": "1.583 -0.962 0.674", "Si#3": "-0.005 0.045 -1.975", "Si#4": "-0.097 1.886 0.669", "Si#5": "-1.647 -0.885 0.732", "C#6": "1.507 2.696 0.013", "C#7": "-1.580 -2.659 0.023", "C#8": "-0.039 1.823 2.570"}, "largest_force_left_eV/Å": 0.01}, "electrons_in_r²SCAN": {"net_spin_μB": 1, "moments_in_the_atoms'_spheres_μB": {"Be#1": 0.22, "Si#4": 0.08, "Si#5": 0.09}, "least_gap_within_one_spin_at_the_k_point_eV": 0.83, "energies_of_other_net_spins_above_it_unrelaxed_eV": {"3 μB": 2.1}}, "top_of_the_host's_phonon_bands_in_r²SCAN": "956 cm⁻¹, from the force constants of a perfect cell of 160 sites. Those lack the long-range field of the longest longitudinal optical waves, which may lie higher, or in a gap. Without that field a gap among the optical bands can also close, and a mode in it then isn't listed.", "local_modes": [{"r²SCAN_wavenumber_cm⁻¹": 673, "degeneracy": 1, "lies": "in the gap between the host's phonon bands, from 627 to 740 cm⁻¹", "shares_of_its_kinetic_energy": {"Be#1": 0.2, "C#6": 0.12, "Si#4": 0.09, "C#7": 0.09, "Si#5": 0.07, "C#8": 0.07}, "moves_for_a_longest_of_1": {"Be#1": "-0.42 -0.91 0.04", "Si#2": "-0.12 -0.05 -0.03", "Si#3": "0.00 -0.11 -0.04", "Si#4": "-0.01 0.32 0.20", "Si#5": "0.31 0.05 -0.11", "C#6": "-0.52 -0.43 0.11", "C#7": "-0.05 -0.54 -0.18", "C#8": "-0.01 -0.13 -0.48"}, "changes_of_bonds_with_those_moves": {"Be#1–Si#2": -0.2, "Be#1–Si#4": 1.19, "Be#1–Si#5": -1.07}, "by_method_cm⁻¹": {"r²SCAN": 673, "PBEsol": 646, "RPBE": 654}, "methods'_range_as_%_of_their_mean": 4.1}], "light_atoms_in_r²SCAN": [{"atom": "Be#1", "neighbours_Å": {"Si#2": 1.971, "Si#3": 1.976, "Si#4": 2.003, "Si#5": 2.008}, "principal_axes": [{"axis": "-0.46 0.29 -0.84", "force_constant_eV/Å²": 22.1, "own_wavenumber_cm⁻¹": 816, "quartiles_cm⁻¹": [830, 890, 910]}, {"axis": "0.73 -0.42 -0.54", "force_constant_eV/Å²": 19.8, "own_wavenumber_cm⁻¹": 774, "quartiles_cm⁻¹": [770, 850, 870]}, {"axis": "-0.51 -0.86 -0.02", "force_constant_eV/Å²": 14.6, "own_wavenumber_cm⁻¹": 664, "quartiles_cm⁻¹": [560, 750, 780]}]}], "bonds_by_method_Å": {"mean from Be#1 to Si#2, Si#3, Si#4 and Si#5": {"r²SCAN": 1.989, "HSE06": 1.993, "PBEsol": 1.994, "RPBE": 1.99}}, "host_crystal": {"primitive_cell_Å": ["3.0779 0.0000 0.0000", "-1.5390 2.6655 0.0000", "0.0000 0.0000 10.0772"], "supercell_matrices": {"96 sites": [[4, 2, 0], [-2, 2, 0], [1, 2, 1]]}}, "run_times": ["r²SCAN relaxation, force constants and local modes, in VASP, in the small cell (96 atoms): 1,495 s on 16 vCPUs (Intel Xeon).", "HSE06 relaxation and displacements, in VASP, in the small cell (96 atoms): 2,266 s on 32 vCPUs (AMD EPYC).", "PBEsol relaxation and displacements, in VASP, in the small cell (96 atoms): 957 s on 16 vCPUs (Intel Xeon).", "RPBE relaxation and displacements, in VASP, in the small cell (96 atoms): 631 s on 16 vCPUs (Intel Xeon).", "r²SCAN single point at another spin, in VASP, in the small cell (96 atoms): 127 s on 16 vCPUs (Intel Xeon)."]}